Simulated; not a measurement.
{"title": "Electromigration barriers: the Ti interstitial in Ti5Si3", "crystal": {"formula": "Ti5Si3", "structure": "Mn5Si3 type", "space group": "P6_3/mcm (193)", "r²SCAN conventional cell's edges in Å, and its angles": [7.444, 7.444, 5.112, 90.0, 90.0, 120.0]}, "method": "Plane-wave PAW DFT in our DFT code, in a periodic cell of 144 sites, at the perfect crystal's lattice at 0 K, with no spin–orbit coupling or zero-point energy. The learned potential PET-MAD proposed the starting structures, and gives none of the values. Structures and vibrations are r²SCAN's, without spin, with 0.25 eV of Gaussian smearing and k-points about 0.24 Å⁻¹ apart. Energies are single points on an interpolated mesh that is three times as fine, extrapolated from 0.15 eV of smearing to none, each with a search for lower electronic and magnetic states at 0.41 Å⁻¹. PBEsol and RPBE take those structures, scaled to their own volumes of the crystal. The smooth cutoff's middle is 360 eV in r²SCAN and 360 eV in the others. Each energy is corrected to zero pressure, by r²SCAN's stress and bulk modulus. The vibrations of the saddle of hop 4 were run separately, in 17 minutes on an H100, and aren't among its listed runs.", "lab_check": "This method missed its lab check. The main method differed from the measured values of 12 energies of vacancies' formation and migration by 12% on average; 5 elements' activation energies of self-diffusion by 3% on average; 5 elements' diffusion coefficients at high temperatures by a factor of 6.9 on average (all too low); 7 tracers' activation energies in compounds by 27% on average (5 too high); and 4 tracers' diffusion coefficients in compounds by a factor of 110 on average (all too low). Those are in Al, Co, Cu, Mo, MoSi2, Ni2Si, Ni3Al, NiAl, TiAl and W, and we found no firm value for Ru, Rh or Ir. Only the compounds' tracers were outside our limits. Compounds were taken as exactly stoichiometric, though a slight excess of one element can move their energies by more than these misses.", "our_tests": "In r²SCAN, in five or six crystals of high symmetry, cells of over twice the size moved 24 single defects' formation energies by 2% on average (0.13 eV at most), and 10 vacancies' barriers by 2% (0.08 eV). One of those cells' 9 searches for an interstitial missed its lowest form, by 0.2 eV. Denser k-points moved such energies by under 1% on average, and prefactors by up to threefold. A second search, on another potential, repeated 20 of 20 defects' barriers, and VASP's single points differed on 13 by under 1% on average (0.04 eV at most). A search can still miss a lower form or route. ", "about": "As this defect travels it carries 1 Ti atom with it. A migration barrier is the highest saddle of the lowest route found on which the defect advances without end, over the lowest form that has the same atoms, which needn't lie on that route. How much it carries depends on its number too, so the activation energy adds its formation energy, with atoms taken from or given to the bulk. That is an effective energy at 300 °C, with the chemical potentials that the bulk's single defects set at the exact composition. Rates are from classical harmonic transition-state theory, with the forms in equilibrium with each other, and are poor for barriers under about 0.15 eV. All methods use r²SCAN's vibrations of all the free atoms, in which any mode under 1.0 THz counts as that, but for a saddle's unstable one. Diffusion is that of a walk on the listed hops. A hop with no prefactor of its own takes that of r²SCAN's limiting one, and a form with no vibrations of its own takes the entropy of r²SCAN's lowest. The walk's count of parallel paths can be threefold off. The temperatures stand for a working chip, an accelerated test and the hottest step in making its wiring, at zero pressure. The current's force isn't calculated here. Lengths are in Å, volumes in Å³, charges in e and moments in μB. Directions have three indices. Bader charges are rough, and are left out where the program found their basins unstable. In r²SCAN the Ti interstitial rests at 0 K as Ti on Si's site and Si interstitial, which is 0.21 eV lower, and its barrier counts from there.", "search": {"about": "The potential tried the extra atom's hops, alone and in exchange with a neighbour. The defect could have at most two further misplaced atoms or empty sites, within about 5 Å. It sought no saddle over 7 eV. r²SCAN screened the likely hops by single points, and refined the lowest routes by climbing-image elastic bands.", "on the potential": {"forms": 6, "elastic bands": 366}, "in r²SCAN": {"single points": 15, "relaxations": 9, "elastic bands": 11}}, "effective formation energy of its lowest form, eV": {"r²SCAN": 2.74, "PBEsol": 2.45, "RPBE": 2.5, "spread": "0.29 eV, or 11% of their mean size"}, "binding energy of form 1 against its parts far apart (Ti on Si's site and Si interstitial), in eV, positive if bound": {"r²SCAN": 0.47, "PBEsol": 0.44, "RPBE": 0.43}, "supercell": [[0.0, -12.8936, 0.0], [11.1662, -6.4468, 0.0], [0.0, 0.0, 15.3351]], "perfect crystal, in r²SCAN": {"Si": {}, "Ti": {}}, "forms, with energies over each method's lowest": [{"form": 1, "energy, eV": {"r²SCAN": 0.0, "PBEsol": 0.0, "RPBE": 0.0}, "in r²SCAN": {"parts": [{"part": "Ti on Si's site", "neighbours": {"Ti": "4 at 2.65, 2 at 2.69, 1 at 2.80, 2 at 2.91", "Si": "1 at 2.85, 1 at 2.93, 1 at 3.02"}}, {"part": "Si interstitial", "neighbours": {"Ti": "3 at 2.40, 3 at 2.45"}}], "the parts' distances from each other, from an antisite's lattice site": [3.06], "structure": {"elements, in order": "Si54Ti91", "positions": [[9.7065, -8.9695, 1.2691], [5.991, -10.3721, 1.284], [5.2068, -9.0066, 3.8249], [8.895, -10.3514, 3.8211], [10.4101, -12.8936, 1.4252], [0.7971, -6.4468, 9.0684], [9.6961, -8.9643, 6.4206], [5.9921, -10.3871, 6.3741], [5.1785, -8.9809, 8.9832], [8.8962, -10.3704, 8.9466], [10.3584, -12.8935, 6.2424], [0.8159, -6.4467, 14.036], [9.7056, -8.9696, 11.5135], [5.9857, -10.3685, 11.5016], [5.187, -8.9814, 14.0379], [8.9032, -10.3713, 14.0513], [10.3701, -12.8936, 11.4911], [8.2596, -6.4468, 3.8489], [5.9911, -15.4149, 1.284], [2.2741, -3.8999, 1.1869], [1.4368, -2.4719, 3.8529], [5.207, -3.8871, 3.8247], [6.6447, -6.4467, 1.2355], [8.2412, -6.4468, 8.9492], [5.9922, -15.4, 6.3741], [2.2528, -3.8946, 6.4097], [1.4577, -2.5251, 8.9282], [5.1785, -3.9127, 8.9833], [6.6372, -6.4468, 6.3832], [8.2469, -6.4468, 14.0566], [5.9857, -15.4187, 11.5015], [2.2608, -3.9149, 11.5123], [1.4621, -2.5302, 14.0679], [5.187, -3.9122, 14.0378], [6.6401, -6.4468, 11.5059], [4.5239, -12.8936, 3.831], [2.2741, -8.9937, 1.1869], [9.7066, -16.8177, 1.269], [8.8951, -15.4356, 3.8214], [1.4367, -10.422, 3.8529], [2.9124, -12.8936, 1.2628], [4.5291, -12.8936, 8.9536], [2.2528, -8.9993, 6.4099], [9.6961, -16.8227, 6.4205], [8.8962, -15.4167, 8.9465], [1.4577, -10.3685, 8.9283], [2.9175, -12.8936, 6.3908], [4.5324, -12.8936, 14.04], [2.2609, -8.9787, 11.5123], [9.7057, -16.8175, 11.5135], [8.9032, -15.4159, 14.0512], [1.462, -10.3634, 14.0678], [2.9118, -12.8936, 11.5032], [3.5936, -6.4469, 5.0832], [7.4463, -8.5864, 2.5428], [-0.0152, -4.319, -0.0077], [0.0168, -4.2582, 2.5499], [7.4457, -8.6038, -0.0112], [9.1738, -12.8935, 3.8312], [8.377, -11.2855, 1.2636], [4.6674, -8.0738, 1.2362], [6.5187, -11.2993, 3.8184], [10.2284, -8.047, 3.8379], [1.9261, -6.4468, 1.2164], [7.429, -8.5952, 7.6774], [-0.0234, -4.2413, 5.1267], [-0.013, -4.3199, 7.6882], [7.4423, -8.5955, 5.1149], [9.3171, -12.8935, 8.913], [8.3622, -11.2803, 6.4014], [4.6883, -8.1395, 6.4704], [6.5182, -11.295, 8.9516], [10.2317, -8.0575, 8.9578], [1.7791, -6.4469, 6.6513], [7.4464, -8.5972, 12.7769], [-0.0074, -4.2735, 10.2363], [-0.0003, -4.2961, 12.7835], [7.4478, -8.5981, 10.2313], [9.3223, -12.8936, 14.0857], [8.376, -11.286, 11.5014], [4.6512, -8.0598, 11.5033], [6.5217, -11.2922, 14.0548], [10.2376, -8.0584, 14.0586], [1.8739, -6.4468, 11.5236], [3.7134, -2.1389, 2.5387], [7.4457, -4.2897, -0.0112], [7.4466, -4.3071, 2.5428], [3.7406, -2.1319, -0.0193], [5.6543, -6.4467, 3.7414], [4.6675, -4.8195, 1.236], [0.9252, -1.5977, 1.2709], [2.7792, -4.6861, 3.6804], [6.5187, -14.4879, 3.8185], [9.3151, -6.4468, 1.2685], [3.7315, -2.1398, 7.6781], [7.4423, -4.298, 5.1149], [7.429, -4.2983, 7.6774], [3.7141, -2.1497, 5.1085], [5.5714, -6.4468, 8.9673], [4.6883, -4.7541, 6.4704], [0.9163, -1.5898, 6.408], [2.7866, -4.8308, 8.9857], [6.5182, -14.4922, 8.9516], [9.3016, -6.4467, 6.4097], [3.7203, -2.1446, 12.7735], [7.4479, -4.2955, 10.2313], [7.4464, -4.2964, 12.7769], [3.7146, -2.1429, 10.2318], [5.5757, -6.4468, 14.0517], [4.6511, -4.8338, 11.5033], [0.9254, -1.6054, 11.5002], [2.8017, -4.8325, 14.0349], [6.5218, -14.495, 14.0548], [9.3058, -6.4468, 11.5037], [0.0168, -8.6354, 2.5499], [3.7405, -10.7617, -0.0193], [3.7134, -10.7547, 2.5387], [-0.0151, -8.5746, -0.0078], [1.8639, -12.8937, 3.8233], [0.9253, -11.2959, 1.2708], [8.3771, -14.5016, 1.2636], [10.2282, -17.7402, 3.8377], [2.7788, -8.2077, 3.6809], [5.5861, -12.8936, 1.2741], [-0.013, -8.5736, 7.6882], [3.7141, -10.7439, 5.1085], [3.7314, -10.7539, 7.6781], [-0.0231, -8.652, 5.1267], [1.8628, -12.8936, 8.9531], [0.9162, -11.304, 6.4081], [8.3622, -14.5068, 6.4016], [10.2317, -17.7296, 8.9579], [2.7866, -8.0628, 8.9858], [5.5881, -12.8936, 6.3914], [-0.0002, -8.5974, 12.7835], [3.7146, -10.7506, 10.2318], [3.7203, -10.749, 12.7735], [-0.0074, -8.6201, 10.2363], [1.8602, -12.8936, 14.0507], [0.9254, -11.2883, 11.5002], [8.3761, -14.5012, 11.5013], [10.2377, -17.7288, 14.0586], [2.8016, -8.0611, 14.0349], [5.5803, -12.8936, 11.4963], [0.8108, -6.4467, 3.902]]}}}, {"form": 2, "energy, eV": {"r²SCAN": 0.21, "PBEsol": 0.17, "RPBE": 0.32}, "in r²SCAN": {"parts": [{"part": "Ti interstitial", "neighbours": {"Ti": "6 at 2.50"}, "moment": 0.95}]}}, {"form": 3, "energy, eV": {"r²SCAN": 0.33, "PBEsol": 0.28, "RPBE": 0.61}, "in r²SCAN": {"parts": [{"part": "Ti interstitial", "neighbours": {"Ti": "3 at 2.19"}, "moment": 0.41}]}}, {"form": 4, "energy, eV": {"r²SCAN": 0.43, "PBEsol": 0.37, "RPBE": 0.57}, "in r²SCAN": {"parts": [{"part": "Ti interstitial", "neighbours": {"Ti": "1 at 2.07, 2 at 2.45, 2 at 2.78", "Si": "1 at 2.59, 2 at 2.77"}, "moment": 0.34}], "other atoms far off any site, with that distance": [["Ti", 0.64]]}}, {"form": 5, "energy, eV": {"r²SCAN": 2.43, "PBEsol": 2.47, "RPBE": 2.48}, "in r²SCAN": {"parts": [{"part": "Ti interstitial", "neighbours": {"Ti": "1 at 2.05, 2 at 2.49", "Si": "2 at 2.42, 2 at 2.67"}, "moment": 0.26}], "other atoms far off any site, with that distance": [["Ti", 0.69]]}}], "hops, with energies likewise": [{"hop": 1, "from form": 4, "to form": 2, "moves": ["Ti goes 0.92 Å"], "saddle, eV": {"r²SCAN": 0.4, "PBEsol": 0.37, "RPBE": 0.52}}, {"hop": 2, "from form": 2, "to form": 3, "moves": ["Ti goes 1.28 Å along about ⟨001⟩"], "saddle, eV": {"r²SCAN": 0.57, "PBEsol": 0.6, "RPBE": 0.76}, "r²SCAN Vineyard prefactor from form 1, THz": 130.0}, {"hop": 3, "from form": 4, "to form": 2, "moves": ["Ti goes 2.09 Å along about ⟨02-1⟩, from Ti's site to off the sites", "Ti goes 1.49 Å along about ⟨011⟩, from off the sites to Ti's site"], "saddle, eV": {"r²SCAN": 0.67, "PBEsol": 0.65, "RPBE": 0.84}, "r²SCAN Vineyard prefactor from form 1, THz": 2.0, "note": "To within 0.15 Å, its saddle is also that of this hop in another orientation, and they share its rate in the diffusion."}, {"hop": 4, "from form": 3, "to form": 4, "moves": ["Ti goes 1.45 Å along about ⟨11-2⟩"], "saddle, eV": {"r²SCAN": 0.69, "PBEsol": 0.64, "RPBE": 0.82}, "r²SCAN Vineyard prefactor from form 1, THz": 12.0}, {"hop": 5, "from form": 5, "to form": 2, "moves": ["Ti goes 1.91 Å, from off the sites to Ti's site", "Ti goes 1.77 Å along about ⟨10-1⟩, from Ti's site to off the sites"], "saddle, eV": {"r²SCAN": 2.46, "PBEsol": 2.47, "RPBE": 2.47}}, {"hop": 6, "from form": 4, "to form": 4, "moves": ["Ti goes 2.85 Å, from Ti's site to Ti's site", "Ti goes 2.85 Å, from Ti's site to Ti's site", "Ti goes 1.49 Å along about ⟨012⟩, from off the sites to Ti's site", "Ti goes 1.49 Å along about ⟨11-2⟩, from Ti's site to off the sites"], "saddle, eV": {"r²SCAN": 2.71, "PBEsol": 2.65, "RPBE": 2.63}, "r²SCAN Vineyard prefactor from form 1, THz": 31.0}, {"hop": 7, "from form": 5, "to form": 2, "moves": ["Ti goes 2.48 Å, from Ti's site to Ti's site", "Ti goes 2.22 Å along about ⟨111⟩, from Ti's site to off the sites", "Ti goes 1.36 Å along about ⟨1-10⟩, from off the sites to Ti's site"], "saddle, eV": {"r²SCAN": 2.73, "PBEsol": 2.68, "RPBE": 2.67}, "r²SCAN Vineyard prefactor from form 1, THz": 54.0}], "directions": {"in the basal plane": {"the hops in one period of r²SCAN's route, each in some orientation and sense": [6, 3, 3], "limiting hop": {"r²SCAN": 6, "PBEsol": 6, "RPBE": 6}, "migration barrier, eV": {"r²SCAN": 2.71, "PBEsol": 2.65, "RPBE": 2.63, "spread": "0.08 eV, or 3% of their mean size"}, "form 1 isn't on this route, whose barrier from its own lowest form is, in eV": {"r²SCAN": 2.5, "PBEsol": 2.48, "RPBE": 2.31}, "activation energy, with its formation, eV": {"r²SCAN": 5.45, "PBEsol": 5.1, "RPBE": 5.12, "spread": "0.35 eV, or 7% of their mean size"}, "r²SCAN migration volume": 2.9, "rates": {"r²SCAN unstable mode, i THz": 1.3, "r²SCAN Vineyard prefactor from form 1, in the fixed cell, THz": 31.0, "prefactor with thermal expansion, as used, THz": 72.0, "log10 of the passages over one such saddle each way, per second, over the number of defects in the lowest form": {"100 °C": {"r²SCAN": -22.7, "PBEsol": -21.9, "RPBE": -21.6, "spread": 1.1}, "300 °C": {"r²SCAN": -9.9, "PBEsol": -9.4, "RPBE": -9.2, "spread": 0.7}, "400 °C": {"r²SCAN": -6.4, "PBEsol": -6.0, "RPBE": -5.8, "spread": 0.6}}}, "log10 of the defect's own diffusion coefficient at 300 °C, in cm²/s": {"r²SCAN": -23.9, "PBEsol": -23.5, "RPBE": -23.4}, "limiting saddle, in r²SCAN": {"moving atoms": [{"element": "Ti", "off the straight line": 0.28, "neighbours": {"Ti": "1 at 2.07, 1 at 2.48, 1 at 2.73, 1 at 2.76, 1 at 2.79", "Si": "1 at 2.33, 1 at 2.43, 1 at 2.53"}}, {"element": "Ti", "off the straight line": 0.28, "neighbours": {"Ti": "1 at 2.07, 1 at 2.48, 1 at 2.73, 1 at 2.76, 1 at 2.79", "Si": "1 at 2.33, 1 at 2.43, 1 at 2.53"}}, {"element": "Ti", "off the straight line": 0.05, "neighbours": {"Ti": "1 at 2.48, 1 at 2.94, 1 at 2.99, 1 at 3.06, 1 at 3.13, 1 at 3.16, 2 at 3.18", "Si": "1 at 2.53, 1 at 2.63, 1 at 2.71, 1 at 2.90"}}, {"element": "Ti", "off the straight line": 0.05, "neighbours": {"Ti": "1 at 2.48, 1 at 2.94, 1 at 2.99, 1 at 3.06, 1 at 3.13, 1 at 3.16, 2 at 3.18", "Si": "1 at 2.53, 1 at 2.63, 1 at 2.71, 1 at 2.90"}}], "structure": {"elements, in order": "Si54Ti91", "positions": [[0.8223, -6.4728, 3.9229], [9.8703, -9.0263, 1.7924], [5.9279, -10.4442, 1.5039], [5.1859, -8.9929, 3.8787], [8.9472, -10.337, 3.7977], [10.3444, -12.8636, 1.224], [0.8053, -6.4571, 8.9618], [9.7154, -8.9774, 6.4559], [5.9819, -10.3605, 6.4026], [5.1729, -8.9774, 8.8791], [8.9064, -10.3605, 8.9325], [10.3675, -12.8954, 6.3802], [0.7832, -6.4042, 14.1056], [9.7025, -8.9927, 11.4565], [5.9411, -10.337, 11.5373], [5.0179, -9.0263, 13.542], [8.9603, -10.4439, 13.8318], [10.3597, -12.8862, 11.4746], [8.2505, -6.4372, 3.8782], [5.9935, -15.4101, 1.291], [2.2568, -3.8987, 1.2516], [1.4879, -2.5333, 3.8582], [5.1857, -3.9113, 3.8136], [6.6599, -6.4017, 1.2932], [8.2433, -6.4456, 8.9586], [5.9918, -15.413, 6.4024], [2.2811, -3.924, 6.3937], [1.4736, -2.5377, 8.9367], [5.1885, -3.9198, 8.9303], [6.6451, -6.4456, 6.3765], [8.2287, -6.4013, 14.0414], [5.9929, -15.4001, 11.5091], [2.2891, -3.9174, 11.4847], [1.4877, -2.5257, 14.0608], [5.1812, -3.8841, 14.0435], [6.638, -6.4371, 11.4569], [4.5285, -12.8863, 3.8605], [2.2344, -8.9726, 1.2744], [9.7071, -16.7776, 1.2916], [8.8954, -15.4001, 3.8258], [1.433, -10.3642, 3.8504], [2.939, -12.8511, 1.2295], [4.5208, -12.8954, 8.9549], [2.2485, -8.9845, 6.3984], [9.6998, -16.8133, 6.4048], [8.8965, -15.413, 8.9327], [1.441, -10.3707, 8.9415], [2.9168, -12.904, 6.3734], [4.5438, -12.8637, 14.1111], [2.2343, -8.98, 11.4769], [9.7026, -16.8048, 11.5216], [8.8949, -15.4099, 14.0441], [1.4655, -10.3453, 14.0836], [2.8998, -12.9196, 11.4123], [7.436, -8.5672, 2.5591], [-0.1014, -4.1773, 0.0194], [0.1044, -4.4026, 2.6185], [8.4801, -8.5804, -0.0266], [9.3174, -12.88, 3.8306], [8.3824, -11.214, 1.2304], [4.5162, -7.9105, 1.4891], [6.5452, -11.2927, 3.8916], [10.2907, -8.0, 4.0435], [1.8435, -6.433, 1.3124], [7.4442, -8.5858, 7.6676], [0.0121, -4.2899, 5.1536], [0.0143, -4.3137, 7.6755], [7.4676, -8.6023, 5.1376], [9.3006, -12.8897, 8.9252], [8.3772, -11.2815, 6.3878], [4.6437, -8.0531, 6.3866], [6.5111, -11.2815, 8.9473], [10.2446, -8.0531, 8.9485], [1.8715, -6.4538, 6.4197], [7.4523, -8.5672, 12.776], [0.0152, -4.3016, 10.2016], [0.0618, -4.2972, 12.7404], [7.4208, -8.6022, 10.1975], [9.2957, -12.9103, 14.0362], [8.3431, -11.2925, 11.4437], [4.5977, -7.9998, 11.2913], [6.5058, -11.2142, 14.1046], [10.3717, -7.9108, 13.8465], [1.8637, -6.4416, 11.5226], [3.7179, -2.1254, 2.5538], [7.4442, -4.2631, 0.0], [7.4564, -4.2953, 2.5605], [3.7348, -2.1326, 0.0056], [5.5848, -6.4418, 3.8631], [4.6538, -4.789, 1.2576], [0.9626, -1.5671, 1.2565], [2.813, -4.86, 3.8293], [6.5091, -14.498, 3.8429], [9.4138, -6.4033, 1.3886], [3.7302, -2.1459, 7.6626], [7.4409, -4.2793, 5.1156], [7.4442, -4.3013, 7.6675], [3.7415, -2.1539, 5.1134], [5.5777, -6.4455, 8.9085], [4.6666, -4.8306, 6.3816], [0.9397, -1.6208, 6.4111], [2.808, -4.8556, 8.9474], [6.5131, -14.4968, 8.9487], [9.3107, -6.4455, 6.4266], [3.7302, -2.1094, 12.7716], [7.4475, -4.2792, 10.2195], [7.4319, -4.2951, 12.7745], [3.7404, -2.1629, 10.2096], [5.475, -6.4034, 13.9464], [4.6675, -4.8131, 11.4952], [0.9348, -1.6342, 11.4728], [2.793, -4.8149, 14.0501], [6.5189, -14.4784, 14.0565], [9.3038, -6.4417, 11.4718], [-0.0081, -8.5561, 2.5635], [3.8236, -10.624, -0.0193], [3.6602, -10.7441, 2.5948], [-0.0127, -8.5793, -0.0055], [1.8583, -12.8884, 3.8125], [0.929, -11.2618, 1.285], [8.3693, -14.4784, 1.2785], [10.2208, -17.7067, 3.8399], [2.7873, -8.0811, 3.8623], [5.5926, -12.9106, 1.299], [-0.008, -8.5926, 7.6725], [3.7068, -10.7485, 5.1336], [3.7078, -10.7605, 7.6596], [-0.0184, -8.6097, 5.1255], [1.8506, -12.9006, 8.9155], [0.9142, -11.3024, 6.3877], [8.3752, -14.4968, 6.3864], [10.2218, -17.7241, 8.9536], [2.7824, -8.0676, 8.9239], [5.5877, -12.8897, 6.41], [0.0042, -8.5721, 12.7813], [3.7101, -10.7367, 10.1815], [3.6176, -10.8495, 12.7166], [-0.0194, -8.6006, 10.2217], [1.8786, -12.8797, 14.0228], [0.9091, -11.3067, 11.5058], [8.3792, -14.4979, 11.4922], [10.2347, -17.6823, 14.0775], [2.7597, -8.0137, 14.0788], [5.5709, -12.88, 11.5045], [6.4067, 4.3123, 0.0269]]}}}, "along c": {"the hops in one period of r²SCAN's route, each in some orientation and sense": [2, 2, 2, 2], "limiting hop": {"r²SCAN": 2, "PBEsol": 2, "RPBE": 2}, "migration barrier, eV": {"r²SCAN": 0.57, "PBEsol": 0.6, "RPBE": 0.76, "spread": "0.19 eV, or 30% of their mean size"}, "form 1 isn't on this route, whose barrier from its own lowest form is, in eV": {"r²SCAN": 0.37, "PBEsol": 0.43, "RPBE": 0.45}, "activation energy, with its formation, eV": {"r²SCAN": 3.32, "PBEsol": 3.05, "RPBE": 3.26, "spread": "0.27 eV, or 8% of their mean size"}, "r²SCAN migration volume": -1.6, "rates": {"r²SCAN unstable mode, i THz": 4.7, "r²SCAN Vineyard prefactor from form 1, in the fixed cell, THz": 130.0, "prefactor with thermal expansion, as used, THz": 85.0, "log10 of the passages over one such saddle each way, per second, over the number of defects in the lowest form": {"100 °C": {"r²SCAN": 6.2, "PBEsol": 5.9, "RPBE": 3.6, "spread": 2.6}, "300 °C": {"r²SCAN": 8.9, "PBEsol": 8.7, "RPBE": 7.2, "spread": 1.7}, "400 °C": {"r²SCAN": 9.6, "PBEsol": 9.5, "RPBE": 8.2, "spread": 1.4}}}, "log10 of the defect's own diffusion coefficient at 300 °C, in cm²/s": {"r²SCAN": -7.3, "PBEsol": -7.5, "RPBE": -9.0}, "limiting saddle, in r²SCAN": {"moving atoms": [{"element": "Ti", "off the straight line": 0.0, "neighbours": {"Ti": "3 at 2.33, 3 at 2.72"}, "moment": 1.14}], "structure": {"elements, in order": "Si54Ti91", "positions": [[9.7099, -8.9692, 1.2758], [5.9835, -10.3638, 1.2749], [5.154, -8.9268, 3.8401], [8.8983, -10.3749, 3.8148], [10.3653, -12.8936, 1.2749], [0.8031, -6.4468, 8.9618], [9.7114, -8.9665, 6.416], [5.9925, -10.3795, 6.3929], [5.1815, -8.9747, 8.9618], [8.9023, -10.3678, 8.9482], [10.3471, -12.8936, 6.393], [0.8033, -6.4468, 14.0621], [9.7071, -8.9739, 11.5072], [5.985, -10.3663, 11.5015], [5.1815, -8.9746, 14.0621], [8.9016, -10.3691, 14.0434], [10.3624, -12.8936, 11.5015], [8.3665, -6.4469, 3.8566], [5.9837, -15.4232, 1.2748], [2.2588, -3.9123, 1.195], [1.3997, -2.4246, 3.8567], [5.1545, -3.9658, 3.8404], [6.6486, -6.4467, 1.195], [8.25, -6.4468, 8.9481], [5.9924, -15.4079, 6.3927], [2.2581, -3.9112, 6.3955], [1.4581, -2.5255, 8.9481], [5.1815, -3.919, 8.9615], [6.6499, -6.4468, 6.3954], [8.245, -6.4468, 14.0634], [5.985, -15.4209, 11.5015], [2.2632, -3.92, 11.5037], [1.4606, -2.5298, 14.0634], [5.1815, -3.919, 14.0621], [6.6397, -6.4468, 11.5037], [4.5358, -12.8935, 3.8147], [2.2588, -8.9813, 1.1943], [9.7099, -16.8181, 1.2759], [8.8983, -15.4123, 3.8147], [1.3994, -10.4696, 3.8571], [2.9125, -12.8936, 1.2759], [4.5276, -12.8936, 8.9482], [2.2581, -8.9824, 6.3954], [9.7114, -16.8208, 6.4162], [8.9023, -15.4194, 8.9482], [1.4581, -10.3681, 8.9482], [2.9094, -12.8937, 6.4162], [4.5291, -12.8936, 14.0432], [2.2632, -8.9736, 11.5036], [9.7071, -16.8133, 11.5072], [8.9016, -15.418, 14.0432], [1.4606, -10.3637, 14.0635], [2.9181, -12.8936, 11.5073], [0.8585, -6.4467, 3.8401], [7.4491, -8.5875, 2.5517], [-0.0159, -4.2982, -0.0088], [0.0046, -4.2894, 2.5517], [7.4518, -8.6097, -0.0089], [9.3045, -12.8936, 3.8274], [8.3758, -11.2799, 1.2724], [4.6463, -8.0476, 1.3128], [6.514, -11.2826, 3.8274], [10.2322, -8.0645, 3.8368], [1.8736, -6.4468, 1.3128], [7.4453, -8.5962, 7.6732], [-0.0225, -4.2843, 5.1154], [-0.001, -4.2971, 7.6732], [7.4671, -8.6084, 5.1153], [9.2964, -12.8936, 8.9528], [8.3759, -11.2797, 6.3872], [4.6789, -8.104, 6.4246], [6.5179, -11.2894, 8.9528], [10.2363, -8.0574, 8.9594], [1.8084, -6.4468, 6.4247], [7.4423, -8.5937, 12.7786], [-0.0003, -4.2961, 10.2263], [0.0027, -4.2984, 12.7786], [7.4458, -8.595, 10.2263], [9.303, -12.8936, 14.055], [8.3742, -11.2826, 11.4975], [4.652, -8.0575, 11.5036], [6.5147, -11.2838, 14.055], [10.2372, -8.0559, 14.0564], [1.8622, -6.4468, 11.5036], [3.7124, -2.1487, 2.5517], [7.4518, -4.2838, -0.0089], [7.4492, -4.3061, 2.5517], [3.7304, -2.1352, -0.0089], [5.9228, -6.4459, 3.7401], [4.6464, -4.8457, 1.3128], [0.9281, -1.6077, 1.2771], [2.6225, -4.5403, 3.7401], [6.5144, -14.5038, 3.8273], [9.3099, -6.4468, 1.277], [3.7218, -2.1478, 7.6732], [7.4673, -4.2851, 5.1154], [7.4452, -4.2975, 7.6732], [3.7215, -2.1224, 5.1154], [5.5843, -6.4468, 8.9637], [4.6785, -4.7902, 6.4237], [0.9221, -1.5972, 6.4108], [2.7909, -4.834, 8.9637], [6.5179, -14.4979, 8.9527], [9.3219, -6.4468, 6.4107], [3.7212, -2.1516, 12.7786], [7.4457, -4.2986, 10.2262], [7.4423, -4.2999, 12.7785], [3.7206, -2.1479, 10.2262], [5.5757, -6.4468, 14.0458], [4.6519, -4.8362, 11.5035], [0.9285, -1.6083, 11.504], [2.7952, -4.8415, 14.0458], [6.5147, -14.5034, 14.0549], [9.3091, -6.4468, 11.504], [0.0047, -8.6043, 2.5517], [3.7304, -10.7584, -0.0089], [3.7122, -10.7449, 2.5517], [-0.0161, -8.5954, -0.0089], [1.868, -12.8938, 3.8368], [0.9282, -11.2859, 1.2773], [8.3759, -14.5073, 1.2723], [10.232, -17.7228, 3.8368], [2.6211, -8.354, 3.7395], [5.5807, -12.8935, 1.2723], [-0.0009, -8.5966, 7.6732], [3.7215, -10.7713, 5.1154], [3.7217, -10.7459, 7.6732], [-0.0228, -8.6095, 5.1154], [1.8597, -12.8936, 8.9596], [0.9221, -11.2965, 6.4109], [8.3759, -14.5076, 6.3873], [10.2363, -17.7299, 8.9595], [2.7909, -8.0596, 8.9637], [5.5804, -12.8937, 6.3873], [0.0027, -8.5952, 12.7786], [3.7206, -10.7458, 10.2263], [3.7212, -10.742, 12.7786], [-0.0003, -8.5976, 10.2263], [1.858, -12.8936, 14.0564], [0.9285, -11.2854, 11.504], [8.3742, -14.5046, 11.4974], [10.2372, -17.7313, 14.0563], [2.7953, -8.0521, 14.0456], [5.5839, -12.8936, 11.4974], [3.7206, -6.449, 4.4895]]}}}}, "for reference, copper's vacancy, calculated alike": {"migration barrier, eV": {"r²SCAN": 0.81, "PBEsol": 0.82, "RPBE": 0.69}, "activation energy, with its formation, eV": {"r²SCAN": 1.96, "PBEsol": 2.07, "RPBE": 1.68}}, "doubts": ["Some of these results are doubtful; see the notes after them."], "notes_on_the_results": {"doubts": ["The potential's search left paths untried or unsettled that might be lower in the basal plane.", "The search found other magnetic states, lower by up to 0.13 eV in r²SCAN and 0.02 eV in RPBE. Their energies are used, but their structures weren't relaxed again. r²SCAN tends to overstate metals' magnetism."]}, "run_times": ["r²SCAN relaxation of the crystal, and its stresses in each functional, in our DFT code (16 atoms): 143 s on 16 vCPUs (AMD EPYC).", "r²SCAN relaxation in our DFT code, 5 runs (144 to 145 atoms): 18 to 165 s each on 16 vCPUs (AMD EPYC).", "r²SCAN single point, with a search for lower electronic states, in our DFT code (144 atoms): 636 s on 16 vCPUs (AMD EPYC).", "PBEsol single point, with a search for lower electronic states, in our DFT code (144 atoms): 350 s on 16 vCPUs (AMD EPYC).", "RPBE single point, with a search for lower electronic states, in our DFT code (144 atoms): 393 s on 16 vCPUs (AMD EPYC).", "r²SCAN vibrations in our DFT code, 7 runs (144 to 145 atoms): 18 to 1,441 s each on one H200.", "search for forms and paths on a learned potential (145 atoms): 10,905 s on 16 vCPUs (AMD EPYC).", "r²SCAN single points on proposed structures in our DFT code, 3 runs (145 atoms): 11 to 23 s each on one H200.", "r²SCAN climbing-image elastic band in our DFT code, 11 runs (145 atoms): 31 to 63 s each on one H200.", "r²SCAN relaxation in our DFT code, 5 runs (145 atoms): 9 to 10 s each on one H200.", "r²SCAN single point, with a search for lower electronic states, in our DFT code, 12 runs (145 atoms): 29 to 87 s each on one H200.", "PBEsol single point, with a search for lower electronic states, in our DFT code, 12 runs (145 atoms): 16 to 23 s each on one H200.", "RPBE single point, with a search for lower electronic states, in our DFT code, 12 runs (145 atoms): 16 to 27 s each on one H200."]}